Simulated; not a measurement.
{"series": "The 180° wall on (31-40), an IDB* with a kink every 3½ cells, whose step moves those kinks, in bulk CdS that is strained across its polar axis", "what_changes": "the biaxial strain", "about": "These values are gathered from the members' own records, and the series may have further members that aren't given here. A pair of members is compared in the methods that have both. The methods disagree on it if two put it in opposite orders, each by more than any stated margin, and it's otherwise too close to tell if one is within that margin. Signs are counted likewise. A percentage is null where the mean size is within the margin. Agreement between methods doesn't show that they're right.", "quantities": [{"quantity": "the wall's energy, in mJ/m²", "methods_and_checks": ["Plane-wave PAW DFT at 0 K in the DFT code. r²SCAN+rVV10, r²SCAN and PBEsol each have their own structures, and the LDA and HSE06 are single points on the first's, scaled to their own lattices. No directly measured wall energy was found to check these against."], "members": [{"member": "−3%", "r²SCAN+rVV10": 165.0, "r²SCAN": 144.5, "PBEsol": 141.9, "LDA": 167.7, "HSE06": 129.8}, {"member": "0%", "r²SCAN+rVV10": 132.2, "r²SCAN": 115.8, "PBEsol": 115.2, "LDA": 136.9, "HSE06": 104.9}, {"member": "+3%", "r²SCAN+rVV10": 99.3, "r²SCAN": 88.1, "PBEsol": 88.2, "LDA": 105.1, "HSE06": 81.3}], "agreement": {"margin": 2.0, "all methods": {"on_each_member's_sign": {"agree": 3, "disagree": 0}, "on_each_pair's_order": {"agree": 3, "disagree": 0}}, "r²SCAN against r²SCAN+rVV10": {"on_each_member's_sign": {"agree": 3, "disagree": 0}, "on_each_pair's_order": {"agree": 3, "disagree": 0}, "mean_difference": -16.0, "mean_absolute_difference_as_percent_of_the_mean_size": 12.1, "mean_absolute_difference_in_changes_between_members_as_percent_of_their_mean_size": 14.2}, "PBEsol against r²SCAN+rVV10": {"on_each_member's_sign": {"agree": 3, "disagree": 0}, "on_each_pair's_order": {"agree": 3, "disagree": 0}, "mean_difference": -17.1, "mean_absolute_difference_as_percent_of_the_mean_size": 12.9, "mean_absolute_difference_in_changes_between_members_as_percent_of_their_mean_size": 18.3}, "LDA against r²SCAN+rVV10": {"on_each_member's_sign": {"agree": 3, "disagree": 0}, "on_each_pair's_order": {"agree": 3, "disagree": 0}, "mean_difference": 4.4, "mean_absolute_difference_as_percent_of_the_mean_size": 3.3, "mean_absolute_difference_in_changes_between_members_as_percent_of_their_mean_size": 4.7}, "HSE06 against r²SCAN+rVV10": {"on_each_member's_sign": {"agree": 3, "disagree": 0}, "on_each_pair's_order": {"agree": 3, "disagree": 0}, "mean_difference": -26.8, "mean_absolute_difference_as_percent_of_the_mean_size": 20.3, "mean_absolute_difference_in_changes_between_members_as_percent_of_their_mean_size": 26.2}}}, {"quantity": "the barrier to one step of the whole wall, in mJ/m²", "methods_and_checks": ["Plane-wave PAW DFT at 0 K in the DFT code. r²SCAN+rVV10, r²SCAN and PBEsol each have their own structures, and the LDA and HSE06 are single points on the first's, scaled to their own lattices. These barriers are for a periodic cell, and none has been checked against a measurement. In AlN eight defects' effects on one changed by 100% of their mean size, on average, in a cell of twice the area."], "members": [{"member": "−3%", "r²SCAN+rVV10": 63.4, "r²SCAN": 61.7, "PBEsol": 66.4, "LDA": 72.8, "HSE06": 61.5}, {"member": "0%", "r²SCAN+rVV10": 46.0, "r²SCAN": 45.2, "PBEsol": 48.9, "LDA": 53.5, "HSE06": 45.7}, {"member": "+3%", "r²SCAN+rVV10": 31.8, "r²SCAN": 32.5, "PBEsol": 35.1, "LDA": 37.8, "HSE06": 34.1}], "agreement": {"margin": 2.0, "all methods": {"on_each_member's_sign": {"agree": 3, "disagree": 0}, "on_each_pair's_order": {"agree": 3, "disagree": 0}}, "r²SCAN against r²SCAN+rVV10": {"on_each_member's_sign": {"agree": 3, "disagree": 0}, "on_each_pair's_order": {"agree": 3, "disagree": 0}, "mean_difference": -0.6, "mean_absolute_difference_as_percent_of_the_mean_size": 2.3, "mean_absolute_difference_in_changes_between_members_as_percent_of_their_mean_size": 7.6}, "PBEsol against r²SCAN+rVV10": {"on_each_member's_sign": {"agree": 3, "disagree": 0}, "on_each_pair's_order": {"agree": 3, "disagree": 0}, "mean_difference": 3.07, "mean_absolute_difference_as_percent_of_the_mean_size": 6.5, "mean_absolute_difference_in_changes_between_members_as_percent_of_their_mean_size": 1.3}, "LDA against r²SCAN+rVV10": {"on_each_member's_sign": {"agree": 3, "disagree": 0}, "on_each_pair's_order": {"agree": 3, "disagree": 0}, "mean_difference": 7.63, "mean_absolute_difference_as_percent_of_the_mean_size": 16.2, "mean_absolute_difference_in_changes_between_members_as_percent_of_their_mean_size": 10.8}, "HSE06 against r²SCAN+rVV10": {"on_each_member's_sign": {"agree": 3, "disagree": 0}, "on_each_pair's_order": {"agree": 3, "disagree": 0}, "mean_difference": 0.0333, "mean_absolute_difference_as_percent_of_the_mean_size": 3.2, "mean_absolute_difference_in_changes_between_members_as_percent_of_their_mean_size": 13.3}}}]}